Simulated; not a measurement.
{"film": "amorphous In–Ga–Zn oxide (In:Ga:Zn = 2:2:1)", "defect": "one F in place of an O", "series": "F atoms in place of O in amorphous In–Ga–Zn oxide (In:Ga:Zn = 2:2:1), from site to site", "method": "Plane-wave PAW DFT in our DFT code, at the one k-point (¼, ¼, ¼) and at the film's own fixed lattice. r²SCAN found the structures, with the middle of a smooth cutoff at 330 eV in the searches and then at 540 eV. HSE06, DD-PBE0 and HISS are single points at those structures, at 510 eV. DD-PBE0 has 1/ε∞ = 0.278 of exact exchange, by the film's calculated ε∞, and HISS is a double range-separated hybrid. An even number of electrons was relaxed without spin, and then tested for a lower magnetic state in r²SCAN, but not in the hybrids. \"HSE06, relaxed\" is no single point, but has each structure converged again in HSE06. At each charge DFT relaxed starting structures about the site. Where a first round of those gave a form of the wanted sort, with an even number of electrons, a learned potential proposed more. The lowest form of that sort was taken, which needn't be the lowest in the cell. Where hops were searched, it then settled, step by step, into any lower minimum that it reaches with its charge kept, either over less than 0.2 eV or, if that minimum is no hop away, by a way no higher than its lowest hop. The film wasn't annealed about it. At +1 it's the ion F⁻ at the chosen O's site, or within 2.5 Å of it. At −1, r²SCAN searched for a form that traps two further electrons on metals, of which one lies within 4.2 Å of that site or of the ion. Where there is none, or the level (+1/−1) lies over the conduction edge, it's a shallow donor as far as this search shows, and any such trap is at most metastable. Its starts had the ion at or beside its site, so that form and level are for an ion that has had no time to diffuse away. Parting into a neutral vacancy and a distant ion is often lower, and is estimated apart, where both were calculated. That adds the vacancy's formation energy to that of the added ion that is its cell's lowest in r²SCAN, with no interaction or barrier. Charge 0 wasn't searched, since all three traps of one electron that we tested gave it to the band in a larger cell. A hop moves the defect by over 1.5 Å, or changes which anions are bonded to each other. It keeps its charge all the way, and in r²SCAN has a barrier back of at least 0.15 eV. Ways on which the charge leaves for a band weren't aimed at, and don't count. A move of under 2.5 Å counts only if the ion both loses a metal and gains one. Changing places with an O was hardly searched. A hop may only cross the void that it's in, and leaving that can take several times as much, so the lowest doesn't show how mobile it is. Its hops were aimed at places between the film's atoms. Most leave its own site vacant, though an O may move in. Those by way of a second vacancy, which may be far lower, weren't searched. A hop's barrier is r²SCAN's highest saddle over the start, with no zero-point energy or correction for images. Where it has several, those within 0.1 eV of that one were tested too, and some lower ones, as where its prefactor is large. Its rate adds the waiting time over any of them that lengthens the wait by a quarter or more in some method. An untested one may still be the slowest. A rate is along that one way, and counts no time in any minimum but the start. A hop's end may fall further. A single hop may be undone, so these aren't the activation energies of diffusion. Climbing-image nudged elastic bands (NEBs) ran towards the likeliest neighbouring minima. A saddle was sought at each hump, and any that converged was relaxed down both sides, until saddles, or NEBs with no hump, joined the two ends, or a few rounds had run. The lowest hops found are given, with each sort of end in turn. Rates are from harmonic transition-state theory with quantum modes and no thermal expansion, times Skodje and Truhlar's tunnelling factor for a parabolic barrier. A prefactor is one saddle's rate divided by exp(−barrier/kT), so it includes the zero-point energy, which the barrier leaves out. Every method's rate has r²SCAN's prefactor, in which any other mode within 15 cm⁻¹ of zero counts as 15. The modes are the whole cell's, at the lower cutoff. Structures and charges are r²SCAN's. A way that was still unjoined after a few rounds of NEBs was dropped, unless those put it under every joined hop, in which case more were run. In, Ga and Zn count as bonded to O, F or N within 2.65, 2.35 and 2.5 Å, and to Cl within 0.35 more. Two anions are bonded within 2.1 Å, or 2.3 with Cl. A metal's count of O leaves out an added O₂. Its bond to O is broken or made if it passes that length by 0.15 Å on both sides.", "film's_making": "The film is modelled by 8 cubic, periodic and stoichiometric cells of 168 atoms, with no surface and no hydrogen of their own. A learned potential cooled each from a melt, at 10 K/ps from 1,900 to 700 K, at no pressure. r²SCAN relaxed the cells to zero pressure, though a cube keeps a shear stress of about 1 GPa, and aged them: it put a vacancy (neutral, and +2) or a proton at each O, or a hydride beside each metal atom, relaxed, undid that and relaxed again, and kept any form that was over 0.04 eV lower with no O–O or metal–metal bond. A wider search can still find lower ones. A sputtered or ALD film isn't made so, and its structure may differ.", "known_errors": "At 14 sites of seven such defects in two compositions, r²SCAN's search was repeated with about twice the starts and paths. Two, of F and Cl in an O's place, found lower starts and hadn't ended. Of the others' 14 lowest barriers, eight stayed within 0.05 eV, and six fell, by 3 to 23%, so a lower hop is often missed. Converged again in cells four times as large, in r²SCAN at the lower cutoff, 13 barriers moved by 0.06 eV (root mean square; 4% of their mean), and one of them by about 20%. Another, which moves 26 atoms, didn't converge there. At the same structures, 94 r²SCAN barriers, none of them O₂'s, differed in VASP by 0.05 eV (root mean square; 4% of their mean), and the oxide ion's by 9%. Against the RPA at the same structures, 131 barriers of F, Cl, N₂ and the oxide ion differed by 8% in r²SCAN, 4% in HSE06, 5% in DD-PBE0 and 14% in HISS (root mean squares, over their mean of 1.3 eV). These defects' prefactors weren't tested, and nor was the harmonic approximation.", "lab_check": "We know of no measured barrier or rate that is surely this defect's, so these values are unchecked.", "cell": {"atoms": "In28 Ga28 Zn14 O98", "side_Å": 12.82, "film's_density_g/cm³": 5.88}, "site": "cell 5, site 70 (In2Zn2), an O that was chosen at random, apart from its cell's others, though its defect then led to a lower form of the cell", "charges": [{"charge": "+1", "start": {"it_is": "a fluoride ion", "its_anions": [{"atom": "F", "its_metals_(and_how_many_O_each_has)": "Zn at 2.09 Å (3 O), Zn at 2.15 Å (4 O), In at 2.17 Å (4 O)", "Bader_charge_e": -0.8}]}, "search": "18 relaxations at neighbouring places, 16 NEBs and 16 saddles, some of which may be the same", "hops": [{"hop": "F moves to another place", "its_move_Å": 3.24, "its_metals": {"kept": "In", "lost": "Zn2", "gained": "Ga"}, "from_its_site_at_the_start_and_the_end_Å": [0.5, 3.5], "an_O_ends_within_1_Å_of_where_it_was": false, "saddles_on_the_way": 2, "film's_change": {"furthest_move": "F by 3.24 Å", "move_over_0.5_Å": "1 F, 3 O, 4 In and 1 Zn", "bonds_broken": "7 In–O and 2 Ga–O", "bonds_made": "7 In–O and 1 Zn–O"}, "saddle": {"its_unstable_mode_moves_most": "F", "its_anions": [{"atom": "F", "its_metals_(and_how_many_O_each_has)": "In at 2.15 Å (5 O), In at 2.52 Å (5 O)", "Bader_charge_e": -0.8}], "atoms_within_3.5_Å_of_the_moving_F_xyz": "F 0.00 0.00 0.00; In -1.60 -1.03 1.01; In -1.64 1.86 -0.41; O -1.81 1.11 1.55; O -2.61 -0.21 -0.65; O 1.64 -1.49 1.73; O -0.37 1.99 -2.11; O -0.79 -2.40 -2.07; In 2.42 1.80 1.31; Zn 1.78 -2.85 0.42; Ga -0.71 2.03 2.65; Ga 1.44 2.45 -1.90", "imaginary_wavenumber_cm⁻¹": 44}, "end": {"it_is": "a fluoride ion", "its_anions": [{"atom": "F", "its_metals_(and_how_many_O_each_has)": "Ga at 1.99 Å (4 O), In at 2.17 Å (5 O)", "Bader_charge_e": -0.78}]}, "end_over_the_start_eV": {"r²SCAN": 0.58, "HSE06": 0.59, "DD-PBE0": 0.55, "HISS": 0.39, "HSE06, relaxed": 0.58}, "barrier_eV": {"r²SCAN": 1.3, "HSE06": 1.32, "DD-PBE0": 1.31, "HISS": 1.3, "HSE06, relaxed": 1.33}, "barrier's_range_across_methods": {"eV": 0.03, "percent_of_their_mean": 2}, "zero-point_change_eV": 0.01, "rates": {"100 °C": {"prefactor_THz": 2.5, "log10_of_the_rate_per_second": {"r²SCAN": -5.1, "HSE06": -5.4, "DD-PBE0": -5.3, "HISS": -5.1, "HSE06, relaxed": -5.5}, "range_in_decades": 0.4}, "250 °C": {"prefactor_THz": 2.7, "log10_of_the_rate_per_second": {"r²SCAN": -0.1, "HSE06": -0.2, "DD-PBE0": -0.2, "HISS": -0.1, "HSE06, relaxed": -0.3}, "range_in_decades": 0.3}, "400 °C": {"prefactor_THz": 2.8, "log10_of_the_rate_per_second": {"r²SCAN": 2.7, "HSE06": 2.6, "DD-PBE0": 2.6, "HISS": 2.7, "HSE06, relaxed": 2.5}, "range_in_decades": 0.2}}}], "barriers_of_the_other_hops_that_were_found,_in_r²SCAN_at_the_lower_cutoff_eV": [2.12, 2.5, 2.5, 2.57, 2.6, 2.65, 2.72, 3.57]}], "note_on_the_runs": "A run of rough relaxations has up to four, with the time of all and the steps of the longest.", "run_times": ["rough r²SCAN relaxations of a search, in our DFT code, 5 runs (168 atoms): 498 to 1,645 s each on 4 vCPUs (AMD EPYC, Intel Xeon).", "rough r²SCAN bands, with their saddles and descents, in our DFT code, 16 runs (168 atoms): 280 to 7,877 s each on 4 vCPUs (AMD EPYC, Intel Xeon).", "r²SCAN saddle search and single point, in our DFT code (168 atoms): 241 s on 8 vCPUs (AMD EPYC).", "single points in HSE06, DD-PBE0, HISS, with the search for lower states, in our DFT code, 2 runs (168 atoms): 651 to 1,010 s each on 16 vCPUs (AMD EPYC).", "HSE06 saddle search and single point, in our DFT code (168 atoms): 1,684 s on 16 vCPUs (AMD EPYC).", "r²SCAN relaxation and single point, in our DFT code (168 atoms): 199 s on 8 vCPUs (AMD EPYC).", "HSE06 relaxation and single point, in our DFT code (168 atoms): 506 s on 16 vCPUs (AMD EPYC).", "the whole cell's rough r²SCAN force constants, by finite differences, in our DFT code, 2 runs (168 atoms): 13,340 to 13,491 s each on 4 vCPUs (AMD EPYC)."]}